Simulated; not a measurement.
{"formula": "CaAl2B28", "space_group": "P1", "property": "Bader charges", "method": {"name": "r²SCAN, with Bader's analysis of the density", "program": "our DFT code", "known_error": "In our tests on over 100 crystals, our DFT code's and VASP's mean charges of an element differed by 0.01 e in the median, and by about 0.3 e at most, in perchlorates, where our DFT code's match a calculation with all the electrons."}, "notes": ["Sites are numbered by element in the order of the structure's list, and are given only where an element's atoms differ by 0.05 e or more.", "A Bader charge is not an oxidation state: in a salt it's usually smaller, and in an alloy it also counts how the atoms share the space.", "Our own script averages the atoms' charges, and gives any maximum of the density on a bond between two like atoms of a non-metal or metalloid to those atoms."], "values": {"mean_charges_e": {"Ca": 1.45, "Al": 2.41, "B": -0.22}, "charges_of_unlike_sites_e": {"Al1": 2.44, "Al2": 2.45, "Al3": 2.44, "Al4": 2.31, "B1": -0.29, "B2": -0.11, "B3": -0.14, "B4": -0.03, "B5": -0.14, "B6": -0.04, "B7": -0.12, "B8": 0.01, "B9": -0.11, "B10": -0.09, "B11": -0.38, "B12": -0.34, "B13": -0.68, "B14": -0.1, "B15": -0.07, "B16": -0.08, "B17": -0.16, "B18": -0.35, "B19": -0.11, "B20": -0.1, "B21": -0.37, "B22": -0.31, "B23": -0.03, "B24": -0.12, "B25": -0.13, "B26": -0.01, "B27": -0.69, "B28": -0.34, "B29": -0.85, "B30": -0.07, "B31": -0.16, "B32": -0.39, "B33": -0.61, "B34": 0.08, "B35": -0.43, "B36": -0.28, "B37": -0.11, "B38": -0.24, "B39": -0.87, "B40": -0.08, "B41": -0.17, "B42": -0.55, "B43": -0.05, "B44": -0.27, "B45": -0.38, "B46": -0.32, "B47": -0.24, "B48": -0.11, "B49": 0.1, "B50": -0.1, "B51": -0.35, "B52": -0.2, "B53": -0.05, "B54": -0.17, "B55": -0.11, "B56": -0.1}, "mean_basin_volumes_Å3": {"Ca": 11.3, "Al": 4.2, "B": 8.1}}, "structure": {"cell": {"a": 7.219, "b": 7.221, "c": 10.951, "alpha": 103.19, "beta": 101, "gamma": 111.19}, "sites": [["Ca", "1a", -0.001, 0.001, 0.0027], ["Ca", "1a", 0.2029, 0.4708, 0.2692], ["Al", "1a", 0.5594, 0.1821, 0.6188], ["Al", "1a", 0.5858, 0.4742, 0.8871], ["Al", "1a", 0.6202, 0.7693, 0.153], ["Al", "1a", 0.9386, 0.5248, 0.5815], ["B", "1a", 0.1976, 0.6002, 0.7769], ["B", "1a", 0.1992, 0.2538, 0.4367], ["B", "1a", 0.1993, 0.0945, 0.2757], ["B", "1a", 0.2009, 0.7591, 0.9365], ["B", "1a", 0.2181, 0.1121, 0.5499], ["B", "1a", 0.218, 0.3615, 0.7995], ["B", "1a", 0.2229, 0.615, 0.0527], ["B", "1a", 0.2283, 0.8652, 0.3008], ["B", "1a", 0.2301, 0.3697, 0.9679], ["B", "1a", 0.2387, 0.8718, 0.4673], ["B", "1a", 0.3502, 0.61, 0.9299], ["B", "1a", 0.3564, 0.1122, 0.4258], ["B", "1a", 0.3665, 0.2794, 0.7102], ["B", "1a", 0.3683, 0.6792, 0.6808], ["B", "1a", 0.3722, 0.5211, 0.5263], ["B", "1a", 0.3755, 0.0217, 0.0265], ["B", "1a", 0.3771, 0.1821, 0.1865], ["B", "1a", 0.3782, 0.7884, 0.2145], ["B", "1a", 0.3997, 0.2849, 0.0525], ["B", "1a", 0.4057, 0.7887, 0.551], ["B", "1a", 0.5111, 0.5193, 0.6792], ["B", "1a", 0.5129, 0.0218, 0.1824], ["B", "1a", 0.5584, 0.19, 0.9691], ["B", "1a", 0.5612, 0.9415, 0.7215], ["B", "1a", 0.5627, 0.4445, 0.2221], ["B", "1a", 0.567, 0.6973, 0.4708], ["B", "1a", 0.5668, 0.1792, 0.8095], ["B", "1a", 0.5755, 0.6892, 0.314], ["B", "1a", 0.6158, 0.7812, 0.9607], ["B", "1a", 0.6266, 0.7729, 0.8007], ["B", "1a", 0.6286, 0.0248, 0.0509], ["B", "1a", 0.6279, 0.5267, 0.5514], ["B", "1a", 0.6322, 0.2879, 0.4614], ["B", "1a", 0.6335, 0.2752, 0.3023], ["B", "1a", 0.6774, 0.4439, 0.0928], ["B", "1a", 0.6875, 0.9495, 0.5919], ["B", "1a", 0.7915, 0.1799, 0.2203], ["B", "1a", 0.792, 0.6859, 0.7218], ["B", "1a", 0.8205, 0.6796, 0.0622], ["B", "1a", 0.8182, 0.4449, 0.2459], ["B", "1a", 0.8169, 0.2842, 0.0856], ["B", "1a", 0.8251, 0.1905, 0.5585], ["B", "1a", 0.8205, 0.9488, 0.7466], ["B", "1a", 0.8231, 0.7889, 0.5892], ["B", "1a", 0.8378, 0.3582, 0.8423], ["B", "1a", 0.8415, 0.8555, 0.3467], ["B", "1a", 0.9623, 0.6011, 0.8063], ["B", "1a", 0.9606, 0.0951, 0.305], ["B", "1a", 0.9711, 0.1025, 0.4724], ["B", "1a", 0.9724, 0.6033, 0.9723], ["B", "1a", 0.9722, 0.3529, 0.7235], ["B", "1a", 0.9762, 0.853, 0.2239], ["B", "1a", 0.9922, 0.2121, 0.8363], ["B", "1a", 0.9927, 0.3721, 0.9951], ["B", "1a", 0.9968, 0.7099, 0.3366], ["B", "1a", 1.0004, 0.864, 0.4958]], "relaxed_in": "r²SCAN", "starting_structure": "a guess, made by putting other elements into another crystal's structure, and relaxing or resizing it with learned potentials"}, "ground_state": {"method": "r²SCAN", "program": "our DFT code", "energy_above_hull_meV_per_atom": 0, "magnetic_order": "none"}, "notes_on_the_results": {"notes": ["The remaining notes are on the crystal's structure and ground state.", "At its size, the gap in r²SCAN is typically 20 to 40% too narrow, by our tests, and can be under half the real one."]}, "run_times": {"this_property": ["Our DFT code, r²SCAN single point with Bader charges (62 atoms, 100 k-points): 64 s on 16 vCPUs (AMD EPYC)."]}}